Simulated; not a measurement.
{"material": "Pm-3m MgAg(100) on I4₁/amd Mg₂NF(001)", "family": "metals on semiconductors and insulators", "design": {"substrate": "Mg2NF", "film": "MgAg", "fit": 1}, "method": "One abrupt interface between two stoichiometric slabs in vacuum, at 0 K, with the film strained to the substrate. Indices are on the axes of each space group's standard setting. Each crystal was relaxed beforehand in r²SCAN+rVV10 in VASP. The learned potential PET-MAD ranked its faces and endings, and with D3 chose the arrangement, and but for magnetic metals and some other magnets set the film's thinning and inner displacements and each slab's far face, which DFT holds as they are. r²SCAN+rVV10 in our DFT code (PAW, 480 eV, dipole correction) relaxed up to 6 Å on each side of the interface, and the same atoms of each slab alone, for up to three pairs of endings. The values are those of the pair with the highest work of separation less the cost of its two cuts, which is the potential's less what the bare slabs gain in DFT. Band edges are those of the unstrained bulk crystals in HSE06, plus any spin–orbit shift from r²SCAN in VASP, lined up by the atoms' potentials in each slab's middle, and followed to the interface along any field there.", "check_against_measurements": {"summary": "The barriers were compared with published measurements on 249 pairs, whatever face was measured and with a pair's two barriers related by its measured gap, and were 0.45 eV off for electrons and 0.53 for holes (root mean square), with the largest misses on wide gaps. Their differences between two substrates under one metal beat predicting none, though for electrons only narrowly without the gaps of over 5 eV, but those between two metals on one substrate didn't: they were 0.44 eV off against 0.38, though 70% of those measured at 0.2 eV or more had the right sign. The works were compared with those of 62 pairs, mostly from liquid drops on ceramics or glass and then raised by 28% (the median by which the solid metals' calculated surface energies exceed their liquids' measured surface tensions), and were 0.76 J/m² too high on average, most of all on nitrides, SiC and diamond, and their differences were worse than predicting none (1.04 against 0.54 J/m²). The dipole is unchecked. Where two metals' barriers were calculated to differ by 0.65 eV or more, the measured difference was typically a third of that, so a ranking of metals is the calculation's, and may not hold in real contacts. The 25 electron barriers that were calculated at 0.6 eV or less, with 1.5 eV or more for holes, were 0.5 eV too low on average. About a fifth of the library was added after this comparison: most of its magnets, ordered alloys and semimetals, every crystal of over 24 atoms, and those with Pr, Nd or a noble gas. Eleven electron barriers with those metals, seven of them Cr's, were then 0.77 eV off, or 0.43 without Cr on BN, which was 2.2 eV too low. Three more were stopped unfinished.", "properties": {"electron barrier": {"bar": "missed, with an error in a change of substrate of 0.63 eV, against a bar of 0.40 and 1.31 for predicting no change", "least_change_taken_as_resolved": "0.65 eV"}, "hole barrier": {"bar": "missed, with an error in a change of substrate of 0.80 eV, against a bar of 0.40 and 1.71 for predicting no change", "least_change_taken_as_resolved": "0.8 eV"}}, "failed": {"a barrier's change between two metals on one substrate": "an error of 0.44 eV, against a bar of 0.40 and 0.38 for predicting no change", "work of separation": "an error in a change of 1.04 J/m², against a bar of 0.45 and 0.54 for predicting no change"}}, "warnings": ["Nothing tests how far the two crystals would react in time, or whether this interface could be grown. Other faces, endings or oxygen contents can give very different values."], "caution": "Some of these results are doubtful; see the notes after them.", "substrate": {"formula": "Mg2NF", "space_group": "I4_1/amd", "lattice_lengths_A": [4.156, 4.156, 9.986], "face": "(001)", "cells_in_the_ending": 1, "outer_planes_before_relaxing": "Mg, NF at 0.4 Å, Mg at 0.7 Å, Mg at 2.5 Å", "on_the_relaxed_bare_face": "each element's outermost atom lies at a depth of 0.0 Å for Mg, 0.1 Å for F and 0.3 Å for N", "hse06_gap_eV": 3.67, "r2scan_rvv10_gap_without_spin_orbit_coupling_eV": 2.93, "spin_orbit_coupling_included": false, "bare_ionisation_energy_eV": 4.92, "bare_electron_affinity_eV": 1.25}, "film": {"formula": "MgAg", "space_group": "Pm-3m", "lattice_lengths_A": [3.286, 3.286, 3.286], "face": "(100)", "cells_in_the_ending": 1, "outer_planes_before_relaxing": "Ag, Mg at 1.6 Å", "on_the_relaxed_bare_face": "each element's outermost atom lies at a depth of 0.0 Å for Ag and 1.5 Å for Mg", "note": "The lattice lengths are the unstrained crystal's, and the bare levels the strained film's.", "bare_work_function_eV": 4.28}, "fit": "8 cells of MgAg(100) on 5 of Mg₂NF(001), with [01-1] along [120], in 86.4 Å² and 224 atoms; the film is strained by +0.0% and +0.0% in the plane and +0.1% along its normal", "values": {"electron_barrier_eV": 1.9, "hole_barrier_eV": 1.77, "work_of_separation_J_per_m2": 0.91, "shortest_distance_across_A": 2.35, "interface_dipole_eV": 1.13}, "standard_errors": {}, "definitions": {"electron_barrier_eV": "The substrate's conduction edge less the Fermi level.", "hole_barrier_eV": "The Fermi level less the substrate's valence edge.", "work_of_separation_J_per_m2": "The energy to part the interface into two relaxed slabs, with the film still strained.", "shortest_distance_across_A": "The shortest distance between an atom of the substrate and one of the film.", "interface_dipole_eV": "How far joining raises the film's levels against the substrate's, from where a common vacuum level puts them."}, "search": ["the learned potential PET-MAD, with D3's dispersion, relaxed 32 placings of 2 pairs of endings, and has a work of separation of 1.05 J/m² for this one", "Mg₂NF ends, before relaxing and in one cell of its face, in Mg, NF at 0.4 Å, Mg at 0.7 Å, Mg at 2.5 Å", "MgAg ends, before relaxing and in one cell of its face, in Ag, Mg at 1.6 Å"], "other_endings": ["in the same DFT with MgAg ending in Mg, Ag at 1.6 Å, which ranks 0.20 J/m² behind: electron barrier 0.99 eV, hole barrier 2.69 eV, dipole +1.33 eV and work of separation 0.70 J/m², with a bare work function of 3.56 eV for MgAg and Mg–N nearest across (its joined cell's furthest atom, of Mg, moved 1.07 Å)"], "bonding": "shortest distance across 2.35 Å (Ag–N, the film's atom first); contacts within 1.17 times their covalent radii and 0.7 Å of both atoms' shortest: Ag–N 3.5 per nm² at 2.35–2.44 Å, Ag–Mg 16.2 per nm² at 2.71–3.30 Å", "structure": {"cell_A": [[4.156, 8.312, 0.0], [-8.312, 4.156, 0.0], [0.0, 0.0, 44.8]], "symbols": "Mg N F Mg Mg N F Mg Mg N F Mg Mg N F Mg Mg N F Mg Mg N F Mg Mg N F Mg Mg N F Mg Mg N F Mg Mg N F Mg Mg N F Mg Mg N F Mg Mg N F Mg Mg N F Mg Mg N F Mg Mg N F Mg Mg N F Mg Mg N F Mg Mg N F Mg Mg N F Mg Mg N F Mg Mg N F Mg Mg N F Mg Mg N F Mg Mg N F Mg Mg N F Mg Mg N F Mg Mg N F Mg Mg N F Mg Mg N F Mg Mg N F Mg Mg N F Mg Mg N F Mg Mg N F Mg Mg N F Mg Mg N F Mg Mg N F Mg Mg N F Mg Mg N F Mg Mg N F Mg Mg Ag Mg Ag Mg Ag Mg Ag Mg Ag Mg Ag Mg Ag Mg Ag Mg Ag Mg Ag Mg Ag Mg Ag Mg Ag Mg Ag Mg Ag Mg Ag Mg Ag Mg Ag Mg Ag Mg Ag Mg Ag Mg Ag Mg Ag Mg Ag Mg Ag Mg Ag Mg Ag Mg Ag Mg Ag Mg Ag Mg Ag Mg Ag", "substrate_atoms": 160, "positions_from_the_learned_potential_A": [[-2.08, 6.23, 6.58], [-2.08, 8.31, 6.91], [-0.0, 6.23, 6.64], [-4.16, 4.15, 7.17], [-2.08, 8.31, 9.01], [-0.0, 8.31, 9.38], [-2.08, 6.23, 9.44], [-4.16, 6.23, 9.77], [-0.0, 8.31, 11.52], [-0.0, 6.23, 11.88], [-2.08, 8.31, 11.88], [-2.08, 6.23, 12.25], [-0.0, 6.23, 14.01], [-2.08, 6.23, 14.38], [-0.0, 8.31, 14.38], [-2.08, 4.16, 14.75], [-2.08, 6.23, 16.51], [-2.08, 8.31, 16.88], [-0.0, 6.23, 16.88], [-4.16, 4.16, 17.25], [-2.08, 8.31, 19.01], [-0.0, 8.31, 19.37], [-2.08, 6.23, 19.37], [-4.16, 6.23, 19.74], [0.0, 8.31, 21.52], [0.01, 6.23, 21.85], [-2.08, 8.31, 21.96], [-2.07, 6.2, 22.17], [0.01, 6.23, 23.98], [-2.06, 6.2, 24.34], [-4.17, 4.16, 24.09], [-2.1, 4.14, 24.74], [-2.08, 10.39, 6.58], [-6.24, 4.16, 6.91], [-0.0, 10.39, 6.64], [-4.16, 8.31, 7.17], [-6.24, 4.16, 9.01], [-4.16, 4.16, 9.38], [-2.08, 10.39, 9.44], [-4.16, 10.39, 9.77], [-4.16, 4.16, 11.52], [-0.0, 10.39, 11.88], [-6.23, 4.16, 11.88], [-2.08, 10.39, 12.25], [-0.0, 10.39, 14.01], [-2.08, 10.39, 14.38], [-4.16, 4.16, 14.38], [-2.08, 8.31, 14.75], [-2.08, 10.39, 16.51], [-6.23, 4.16, 16.88], [-0.0, 10.39, 16.88], [-4.16, 8.31, 17.25], [-6.23, 4.16, 19.01], [-4.16, 4.16, 19.37], [-2.08, 10.39, 19.37], [-4.16, 10.39, 19.74], [-4.16, 4.16, 21.51], [-0.01, 10.39, 21.84], [-6.24, 4.15, 21.85], [-2.09, 10.39, 22.17], [-0.01, 10.39, 23.96], [-2.08, 10.38, 24.32], [-4.14, 8.31, 24.17], [-2.06, 8.27, 24.54], [-6.24, 6.23, 6.58], [2.07, 4.16, 6.91], [-4.16, 6.23, 6.64], [4.15, 8.31, 7.17], [2.08, 4.16, 9.01], [-4.16, 8.31, 9.38], [-6.24, 6.23, 9.44], [-0.0, 2.08, 9.77], [-4.16, 8.31, 11.52], [-4.16, 6.23, 11.88], [2.08, 4.16, 11.88], [-6.23, 6.23, 12.25], [-4.16, 6.23, 14.01], [-6.23, 6.23, 14.38], [-4.16, 8.31, 14.38], [-6.23, 4.16, 14.75], [-6.23, 6.23, 16.51], [2.08, 4.16, 16.88], [-4.16, 6.23, 16.88], [-8.31, 4.16, 17.25], [2.08, 4.16, 19.01], [-4.16, 8.31, 19.37], [-6.23, 6.23, 19.37], [0.0, 2.08, 19.74], [-4.16, 8.31, 21.51], [-4.14, 6.24, 21.85], [2.08, 4.16, 21.89], [-6.23, 6.23, 22.17], [-4.16, 6.24, 24.0], [-6.23, 6.23, 24.28], [4.14, 8.32, 24.15], [-6.19, 4.18, 24.63], [2.07, 6.23, 6.58], [2.07, 8.31, 6.91], [-4.16, 10.39, 6.64], [-0.0, 4.15, 7.17], [2.08, 8.31, 9.01], [4.15, 8.31, 9.38], [2.08, 6.23, 9.44], [-0.0, 6.23, 9.77], [4.16, 8.31, 11.52], [-4.16, 10.39, 11.88], [2.08, 8.31, 11.88], [2.08, 6.23, 12.25], [-4.16, 10.39, 14.01], [2.08, 6.23, 14.38], [4.16, 8.31, 14.38], [-6.23, 8.31, 14.75], [2.08, 6.23, 16.51], [2.08, 8.31, 16.88], [-4.16, 10.39, 16.88], [0.0, 4.16, 17.25], [2.08, 8.31, 19.01], [4.16, 8.31, 19.37], [2.08, 6.23, 19.37], [0.0, 6.23, 19.74], [-0.0, 0.0, 21.51], [-4.16, 10.39, 21.86], [2.08, 8.32, 21.9], [2.09, 6.25, 22.17], [-4.16, 10.4, 24.04], [2.08, 6.26, 24.34], [0.02, 4.16, 24.12], [2.05, 4.13, 24.59], [-2.08, 2.08, 6.58], [-2.08, 4.16, 6.91], [-0.0, 2.08, 6.64], [-0.0, 8.31, 7.17], [-2.08, 4.16, 9.01], [-0.0, 4.16, 9.38], [-2.08, 2.08, 9.44], [-0.0, 10.39, 9.77], [-0.0, 4.16, 11.52], [-0.0, 2.08, 11.88], [-2.08, 4.16, 11.88], [-2.08, 2.08, 12.25], [-0.0, 2.08, 14.01], [-2.08, 2.08, 14.38], [-0.0, 4.16, 14.38], [2.08, 8.31, 14.75], [-2.08, 2.08, 16.51], [-2.08, 4.16, 16.88], [-0.0, 2.08, 16.88], [0.0, 8.31, 17.25], [-2.08, 4.16, 19.01], [-0.0, 4.16, 19.37], [-2.08, 2.08, 19.37], [-4.16, 2.08, 19.74], [0.0, 4.15, 21.5], [-0.01, 2.08, 21.85], [-2.08, 4.15, 21.83], [-2.08, 2.1, 22.17], [0.01, 2.07, 24.0], [-2.1, 2.1, 24.34], [-0.0, 8.31, 24.07], [2.08, 8.37, 24.62], [-1.2, 1.01, 38.22], [-7.44, 4.12, 36.67], [-1.2, 1.01, 35.01], [-7.44, 4.12, 33.41], [-1.2, 1.01, 31.76], [-7.5, 4.08, 30.18], [-1.32, 0.86, 28.4], [-7.38, 4.26, 27.14], [0.88, 5.16, 38.22], [-5.36, 8.28, 36.67], [0.88, 5.16, 35.01], [-5.36, 8.28, 33.41], [0.88, 5.16, 31.76], [-5.33, 8.31, 30.17], [0.73, 5.14, 28.53], [-5.44, 8.11, 27.19], [-4.32, 10.36, 38.22], [-2.24, 9.32, 36.67], [-4.32, 10.36, 35.01], [-2.24, 9.32, 33.41], [-4.32, 10.36, 31.76], [-2.18, 9.34, 30.11], [-4.27, 10.33, 28.43], [-2.03, 10.02, 26.62], [-5.36, 3.09, 38.22], [-3.28, 2.05, 36.67], [-5.36, 3.08, 35.01], [-3.28, 2.04, 33.41], [-5.36, 3.08, 31.76], [-3.24, 1.97, 30.11], [-5.23, 3.14, 28.6], [-3.12, 2.2, 26.76], [-6.4, 6.2, 38.22], [-4.32, 5.16, 36.67], [-6.4, 6.2, 35.01], [-4.32, 5.16, 33.41], [-6.4, 6.2, 31.76], [-4.25, 5.23, 30.18], [-6.42, 6.18, 28.72], [-4.38, 5.27, 27.04], [-3.28, 7.24, 38.22], [-1.2, 6.2, 36.67], [-3.28, 7.24, 35.01], [-1.2, 6.2, 33.41], [-3.28, 7.24, 31.76], [-1.21, 6.28, 30.12], [-3.15, 7.37, 28.42], [-1.41, 6.15, 26.67], [-0.16, 8.28, 38.22], [1.92, 7.24, 36.67], [-0.16, 8.28, 35.01], [1.92, 7.24, 33.41], [-0.16, 8.28, 31.76], [1.86, 7.21, 30.09], [-0.16, 8.28, 28.13], [1.9, 6.6, 26.66], [-2.24, 4.12, 38.22], [-0.16, 3.09, 36.67], [-2.24, 4.12, 35.01], [-0.16, 3.08, 33.41], [-2.24, 4.12, 31.76], [-0.24, 3.04, 30.17], [-2.24, 4.16, 28.48], [-0.14, 2.97, 27.03]], "relaxed_positions_A": [[-2.08, 6.23, 6.58], [-2.08, 8.31, 6.91], [-0.0, 6.23, 6.64], [-4.16, 4.15, 7.17], [-2.08, 8.31, 9.01], [-0.0, 8.31, 9.38], [-2.08, 6.23, 9.44], [-4.16, 6.23, 9.77], [0.0, 8.31, 11.52], [0.0, 6.23, 11.88], [-2.08, 8.31, 11.88], [-2.08, 6.23, 12.25], [0.0, 6.23, 14.01], [-2.08, 6.23, 14.38], [0.0, 8.31, 14.38], [-2.08, 4.16, 14.75], [-2.08, 6.23, 16.51], [-2.08, 8.31, 16.88], [0.0, 6.23, 16.88], [-4.16, 4.16, 17.25], [-2.08, 8.31, 19.01], [0.0, 8.31, 19.37], [-2.08, 6.23, 19.37], [-4.16, 6.23, 19.74], [-0.0, 8.31, 21.55], [0.0, 6.23, 21.86], [-2.08, 8.3, 22.02], [-2.07, 6.19, 22.2], [0.01, 6.22, 24.0], [-2.06, 6.2, 24.35], [-4.17, 4.16, 24.16], [-2.09, 4.14, 24.79], [-2.08, 10.39, 6.58], [-6.24, 4.16, 6.91], [-0.0, 10.39, 6.64], [-4.16, 8.31, 7.17], [-6.24, 4.16, 9.01], [-4.16, 4.16, 9.38], [-2.08, 10.39, 9.44], [-4.16, 10.39, 9.77], [-4.16, 4.16, 11.52], [0.0, 10.39, 11.88], [-6.23, 4.16, 11.88], [-2.08, 10.39, 12.25], [0.0, 10.39, 14.01], [-2.08, 10.39, 14.38], [-4.16, 4.16, 14.38], [-2.08, 8.31, 14.75], [-2.08, 10.39, 16.51], [-6.23, 4.16, 16.88], [0.0, 10.39, 16.88], [-4.16, 8.31, 17.25], [-6.23, 4.16, 19.01], [-4.16, 4.16, 19.37], [-2.08, 10.39, 19.37], [-4.16, 10.39, 19.74], [-4.16, 4.16, 21.52], [-0.02, 10.4, 21.85], [-6.24, 4.15, 21.86], [-2.09, 10.4, 22.2], [-0.02, 10.4, 23.98], [-2.09, 10.38, 24.35], [-4.14, 8.31, 24.17], [-2.07, 8.27, 24.54], [-6.24, 6.23, 6.58], [2.07, 4.16, 6.91], [-4.16, 6.23, 6.64], [4.15, 8.31, 7.17], [2.08, 4.16, 9.01], [-4.16, 8.31, 9.38], [-6.24, 6.23, 9.44], [-0.0, 2.08, 9.77], [-4.16, 8.31, 11.52], [-4.16, 6.23, 11.88], [2.08, 4.16, 11.88], [-6.23, 6.23, 12.25], [-4.16, 6.23, 14.01], [-6.23, 6.23, 14.38], [-4.16, 8.31, 14.38], [-6.23, 4.16, 14.75], [-6.23, 6.23, 16.51], [2.08, 4.16, 16.88], [-4.16, 6.23, 16.88], [-8.31, 4.16, 17.25], [2.08, 4.16, 19.01], [-4.16, 8.31, 19.37], [-6.23, 6.23, 19.37], [0.0, 2.08, 19.74], [-4.16, 8.31, 21.54], [-4.14, 6.23, 21.86], [2.08, 4.16, 21.89], [-6.24, 6.23, 22.2], [-4.17, 6.23, 24.02], [-6.23, 6.23, 24.3], [4.13, 8.32, 24.18], [-6.2, 4.18, 24.71], [2.07, 6.23, 6.58], [2.07, 8.31, 6.91], [-4.16, 10.39, 6.64], [-0.0, 4.15, 7.17], [2.08, 8.31, 9.01], [4.15, 8.31, 9.38], [2.08, 6.23, 9.44], [-0.0, 6.23, 9.77], [4.16, 8.31, 11.52], [-4.16, 10.39, 11.88], [2.08, 8.31, 11.88], [2.08, 6.23, 12.25], [-4.16, 10.39, 14.01], [2.08, 6.23, 14.38], [4.16, 8.31, 14.38], [-6.23, 8.31, 14.75], [2.08, 6.23, 16.51], [2.08, 8.31, 16.88], [-4.16, 10.39, 16.88], [0.0, 4.16, 17.25], [2.08, 8.31, 19.01], [4.16, 8.31, 19.37], [2.08, 6.23, 19.37], [0.0, 6.23, 19.74], [-0.01, 0.0, 21.53], [-4.16, 10.39, 21.87], [2.07, 8.32, 21.95], [2.08, 6.24, 22.21], [-4.16, 10.4, 24.05], [2.07, 6.25, 24.36], [0.01, 4.15, 24.17], [2.04, 4.13, 24.68], [-2.08, 2.08, 6.58], [-2.08, 4.16, 6.91], [-0.0, 2.08, 6.64], [-0.0, 8.31, 7.17], [-2.08, 4.16, 9.01], [-0.0, 4.16, 9.38], [-2.08, 2.08, 9.44], [-0.0, 10.39, 9.77], [0.0, 4.16, 11.52], [0.0, 2.08, 11.88], [-2.08, 4.16, 11.88], [-2.08, 2.08, 12.25], [0.0, 2.08, 14.01], [-2.08, 2.08, 14.38], [0.0, 4.16, 14.38], [2.08, 8.31, 14.75], [-2.08, 2.08, 16.51], [-2.08, 4.16, 16.88], [0.0, 2.08, 16.88], [0.0, 8.31, 17.25], [-2.08, 4.16, 19.01], [0.0, 4.16, 19.37], [-2.08, 2.08, 19.37], [-4.16, 2.08, 19.74], [0.0, 4.15, 21.52], [-0.01, 2.08, 21.86], [-2.08, 4.15, 21.84], [-2.09, 2.11, 22.2], [0.01, 2.07, 24.02], [-2.11, 2.1, 24.35], [-0.01, 8.31, 24.05], [2.07, 8.37, 24.62], [-1.18, 1.01, 38.28], [-7.41, 4.13, 36.74], [-1.18, 1.01, 35.07], [-7.41, 4.13, 33.47], [-1.18, 1.01, 31.82], [-7.45, 4.08, 30.27], [-1.3, 0.85, 28.46], [-7.32, 4.25, 27.24], [0.9, 5.17, 38.28], [-5.33, 8.29, 36.74], [0.9, 5.17, 35.07], [-5.33, 8.29, 33.47], [0.9, 5.17, 31.82], [-5.31, 8.32, 30.26], [0.73, 5.18, 28.59], [-5.45, 8.14, 27.28], [-4.3, 10.37, 38.28], [-2.22, 9.33, 36.74], [-4.29, 10.36, 35.07], [-2.22, 9.33, 33.47], [-4.29, 10.37, 31.82], [-2.15, 9.34, 30.19], [-4.25, 10.35, 28.52], [-2.04, 9.98, 26.66], [-5.33, 3.09, 38.28], [-3.26, 2.05, 36.74], [-5.33, 3.09, 35.07], [-3.25, 2.05, 33.47], [-5.33, 3.09, 31.82], [-3.21, 1.98, 30.2], [-5.19, 3.11, 28.64], [-3.03, 2.19, 26.76], [-6.37, 6.21, 38.28], [-4.29, 5.17, 36.74], [-6.37, 6.21, 35.07], [-4.29, 5.17, 33.47], [-6.37, 6.21, 31.82], [-4.22, 5.22, 30.23], [-6.39, 6.19, 28.8], [-4.39, 5.28, 27.11], [-3.26, 7.25, 38.28], [-1.18, 6.21, 36.74], [-3.25, 7.25, 35.07], [-1.18, 6.21, 33.47], [-3.25, 7.25, 31.82], [-1.2, 6.29, 30.21], [-3.13, 7.39, 28.47], [-1.41, 6.15, 26.71], [-0.14, 8.29, 38.28], [1.94, 7.25, 36.74], [-0.14, 8.29, 35.07], [1.94, 7.25, 33.47], [-0.14, 8.29, 31.82], [1.89, 7.22, 30.17], [-0.13, 8.29, 28.19], [1.94, 6.63, 26.7], [-2.22, 4.13, 38.28], [-0.14, 3.09, 36.74], [-2.22, 4.13, 35.07], [-0.14, 3.09, 33.47], [-2.22, 4.13, 31.82], [-0.22, 3.05, 30.22], [-2.22, 4.17, 28.52], [-0.08, 2.98, 27.12]], "largest_force_eV_per_A": 0.054}, "notes_on_the_results": {"known_limit": "Against measurements of liquid metals on crystals with a gap, this method's works of separation did worse than predicting no change. They are those of ideal, clean faces, and can be many times the measured ones, above all on diamond, SiC and nitrides. Our DFT code often warns that a k-mesh, which is shifted off Γ, lacks the crystal's symmetry. For 107 bulk crystals with that warning, the HSE06 gaps were within 0.1 eV of VASP's. Its effect on the slabs is untested. "}, "run_times": ["structure search with the learned potential PET-MAD and D3 (224 atoms): 385 s on 16 vCPUs (AMD EPYC).", "r²SCAN+rVV10 potentials and edges of a bulk crystal in our DFT code (8 atoms): 4 s on 16 vCPUs (AMD EPYC).", "HSE06 band edges of a bulk crystal in our DFT code (8 atoms): 4 s on 16 vCPUs (AMD EPYC).", "r²SCAN+rVV10 relaxation of a slab in our DFT code, 5 runs (64 to 224 atoms): 36 to 844 s each on 16 vCPUs (AMD EPYC, Intel Xeon).", "r²SCAN+rVV10 single point of a slab in our DFT code, 5 runs (64 to 224 atoms): 48 to 1,207 s each on 16 vCPUs (AMD EPYC, Intel Xeon)."]}